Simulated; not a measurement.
{"property": "energy of slip along a plane", "host": "MgO", "host_structure": "rock-salt", "slip": "slip by 1/2[1 -1 0] on (1 1 0)", "condition": "−2% of biaxial strain", "series": ["The slip by 1/2[1 -1 0] on (1 1 0) in rock-salt MgO, by biaxial strain"], "definition": "It's the generalised stacking-fault energy: the excess over the perfect crystal, for each unit of area, as the crystal above a plane slips on that below. Its highest value is the unstable fault energy, and isn't a dislocation's Peierls barrier. On the straight path the atoms and the cell relax only along the normal. Its second half mirrors its first. No atom relaxes along the vector, and the plane keeps its smallest cell, so a lower route may exist. The strain lies in the fault's plane, and the crystal is free along the normal.", "method": "r²SCAN, with plane waves and PAW, in a leaning periodic cell of 30 atoms with no vacuum, and one slip plane in its 22 Å. The learned potential PET-MAD mapped 121 shifts, up to 1.0 Å to either side of the straight path, in the unstrained neutral crystal. It found no route over 4% lower, and r²SCAN's top fell by under 2% when it was shaken and freed sideways. The plane waves faded out smoothly about a cutoff of 540 eV, with Gaussian smearing of 0.05 eV, and energies are taken to zero width. It was relaxed on 9×7×1 (generalised) k-points, and its energy is on 16×11×1 (generalised). The DFT code's search for lower electronic states ran on each final structure, and included magnetic ones. HSE06, PBEsol and LDA repeated the highest points as single points on r²SCAN's structures, at 510, 510 and 510 eV. The structures were scaled by 1.003 for PBEsol and 0.990 for LDA, which brings the pure host to that functional's own volume. HSE06 took the coarser mesh, and its energies add r²SCAN's change from that to the finer one. There is no spin–orbit coupling, and no vibration or temperature. Neighbours are listed out to 2.56 Å, or to 1.22 times the nearest one's distance if that is more.", "known_errors": "The energy of slip hasn't been checked against measurements. Cells half as long again moved six curves' tops by 0.3% on average. A search on a wider grid, with about four times the points, found no lower unbroken path for any of 20 curves drawn at random. The effect of strain or of carriers hasn't been checked against measurements.", "geometry_r2SCAN": {"vector_in_the_printed_cells_ang": [2.913, 0.0, 0.0], "its_length_ang": 2.913, "gap_between_the_atomic_planes_ang": 1.499}, "straight_path": {"highest_energy_mJ_per_m2": {"r2SCAN": 1263, "HSE06": 1219, "PBEsol": 1198, "LDA": 1315}, "agreement": "The methods agree on the sign. They span 117, or 9% of their mean size.", "its_share_of_the_vector": 0.5, "steepest_slope_r2SCAN_GPa": 16.31, "curve_r2SCAN": {"share_of_the_vector": [0.1, 0.2, 0.3, 0.4, 0.5], "energy_mJ_per_m2": [297, 748, 1052, 1214, 1263], "restoring_stress_GPa": [16.21, 13.3, 7.78, 3.49, 0.0], "expansion_along_the_normal_ang": [0.06, 0.17, 0.26, 0.32, 0.34], "gap_on_the_mesh_eV": [5.99, 5.73, 5.38, 5.09, 4.99], "shortest_distance_across_the_plane_ang": ["Mg–O 1.98", "Mg–O 1.96", "O–Mg 1.96", "Mg–O 1.96", "Mg–O 1.97"]}, "at_the_highest_point_r2SCAN": {"on_the_coarser_mesh_mJ_per_m2": 1263, "nearest_inequivalent_atoms": [{"element": "Mg", "height_ang": -3.92, "neighbours_ang": "2 O at 2.060, 2 O at 2.082, 2 O at 2.106", "bader_charge_e": 1.74}, {"element": "O", "height_ang": -3.92, "neighbours_ang": "2 Mg at 2.060, 2 Mg at 2.084, 2 Mg at 2.112", "bader_charge_e": -1.74}, {"element": "O", "height_ang": -2.4, "neighbours_ang": "2 Mg at 2.033, 2 Mg at 2.060, 2 Mg at 2.106", "bader_charge_e": -1.74}, {"element": "Mg", "height_ang": -2.39, "neighbours_ang": "2 O at 2.026, 2 O at 2.060, 2 O at 2.112", "bader_charge_e": 1.74}, {"element": "Mg", "height_ang": -0.98, "neighbours_ang": "1 O at 1.966, 2 O at 2.033, 2 O at 2.060", "bader_charge_e": 1.73}, {"element": "O", "height_ang": -0.98, "neighbours_ang": "1 Mg at 1.966, 2 Mg at 2.026, 2 Mg at 2.060", "bader_charge_e": -1.73}], "cell_ang": [[2.913, 0.0, 0.0], [0.0, 4.12, 0.0], [0.0, -2.06, 22.819]], "atoms_ang": ["Mg 0.000 0.000 0.787", "O 0.000 2.060 0.787", "Mg 1.457 2.060 2.286", "O 1.457 0.000 2.286", "Mg 0.000 0.000 3.784", "O 0.000 2.060 3.784", "Mg 1.457 2.060 5.287", "O 1.457 0.000 5.286", "Mg 0.000 0.000 6.774", "O 0.000 2.060 6.778", "Mg 1.457 2.060 8.307", "O 1.457 0.000 8.296", "Mg 0.000 0.000 9.714", "O 0.000 2.060 9.715", "Mg 0.000 2.060 11.681", "O 0.000 0.000 11.680", "Mg 1.457 0.000 13.088", "O 1.457 2.060 13.100", "Mg 0.000 2.060 14.622", "O 0.000 0.000 14.618", "Mg 1.457 0.000 16.108", "O 1.457 2.060 16.110", "Mg 0.000 2.060 17.612", "O 0.000 0.000 17.611", "Mg 1.457 0.000 19.109", "O 1.457 2.060 19.109", "Mg 0.000 2.060 20.609", "O 0.000 0.000 20.609", "Mg 1.457 0.000 22.108", "O 1.457 2.060 22.108"]}}, "perfect_crystal_r2SCAN": {"space_group": "Fm-3m (225)", "unstrained_cell_to_which_the_indices_refer": {"a_ang": 4.204, "b_ang": 4.204, "c_ang": 4.204, "alpha": 90.0, "beta": 90.0, "gamma": 90.0}, "bulk_modulus_at_fixed_shape_and_sites_GPa": 167, "unstrained_gap_eV": 5.69, "stress_xx_yy_zz_GPa_tension_positive": [-9.1, -8.1, 0.0], "atoms": [{"element": "Mg", "neighbours_ang": "2 O at 2.060, 4 O at 2.090", "bader_charge_e": 1.74}, {"element": "O", "neighbours_ang": "2 Mg at 2.060, 4 Mg at 2.090", "bader_charge_e": -1.74}]}, "run_times": ["r²SCAN relaxation of the perfect crystal, in the DFT code (2 atoms): 7 s on 8 vCPUs (AMD EPYC).", "a search of paths of slip on the learned potential PET-MAD (18 atoms): 28 s on 16 vCPUs (Intel Xeon).", "r²SCAN single points of the perfect crystal, in the DFT code (30 atoms): 212 s on 8 vCPUs (Intel Xeon).", "r²SCAN relaxations and single points along a slip, in the DFT code, 6 runs (30 atoms): 65 to 213 s each on 16 vCPUs (AMD EPYC, Intel Xeon).", "HSE06 single points on r²SCAN's structures, in the DFT code (30 atoms): 488 s on 16 vCPUs (AMD EPYC 9755).", "PBEsol search for the perfect crystal's volume, in the DFT code (2 atoms): 7 s on 8 vCPUs (AMD EPYC 9755).", "PBEsol single points on r²SCAN's structures, in the DFT code (30 atoms): 128 s on 16 vCPUs (Intel Xeon).", "LDA search for the perfect crystal's volume, in the DFT code (2 atoms): 5 s on 8 vCPUs (AMD EPYC 9755).", "LDA single points on r²SCAN's structures, in the DFT code (30 atoms): 51 s on 16 vCPUs (AMD EPYC)."]}